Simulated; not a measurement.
{"capacitor": "A film of polar (Pca2₁) Hf₀.₅Zr₀.₅O₂ (111), 6 cation planes thick, at the polar bulk's lattice, between Ir(111) electrodes, polarised upwards, with one O vacancy in the outermost layer at the bottom face", "model": "It's a periodic stack at 0 K, which starts as one domain with abrupt, coherent interfaces, though the search may move their outermost anions. One slab of the electrode joins the film's top to the next image's bottom, which shorts the capacitor. The cell's area is 45.3 Å², each plane has 4 of the film's cations, and the electrodes are strained onto it. The alloy is one ordered arrangement, with the same composition in every layer, so its gap can differ from a random alloy's. Unless a change is named, the film starts stoichiometric, with each face ending in a whole plane of O, one for each outermost cation. Its polar axis is at about 55° to its normal. Polarisation is counted from the cubic fluorite's, with every O kept between its two planes of cations.", "method": "Plane-wave PAW DFT in VASP 6.6.1 at 520 eV, with 4 irreducible k-points, Gaussian smearing of 0.15 eV and no spin. For each face the learned potential PET-MAD proposed structures, from a basin-hopping search of the registry and the outermost atoms' places, at one orientation of the electrode. Where it found several low ones, they were ranked by three DFT steps each, in a film of 4 cation planes whose middle was held as in the bulk. The whole stack's atoms and its third cell vector were then relaxed in r²SCAN+rVV10, with PET-MAD proposing the steps. Every other method is a single point on that structure. In that relaxed stack PET-MAD tried 8 anions to take. After three DFT steps its best starts had 0.00 eV, 0.03 eV, 1.62 eV (from the unrelaxed site) and 0.00 eV over the one that was relaxed in r²SCAN+rVV10, as a neutral cell. The defect repeats every 45 Å² (2.2×10¹⁴ cm⁻²), with its nearest image 7.1 Å away. A defect can trade electrons with the electrodes, and a charged one is then a sheet of charge, which can cost more than a dilute one would. The O goes to O₂ at 0 K, with no zero-point energy or correction of the molecule's binding. Where atoms took each other's sites, the defect is given where it ended. The emptied site is carried with the cation planes beside it. The bands' shifts are those of the electrostatic potential at the cations. A barrier is the distance from the Fermi level to the film's band edge, extrapolated to its outermost cations along the straight line of the electrostatic potential at its middle's atoms, whose slope is the field. In a polar (001) fluorite that line is fitted with a tail from each face, which falls to 31% a plane, so its field is the one that the middle would have without the faces' distortions. r²SCAN+rVV10's edges are those of a crystal that repeats the film's middle, on a Γ-centred mesh and without spin–orbit coupling. A layer's offset is null where it lacks a fifth or more of the bulk's anions. The outermost layer has the O on both sides of the outermost cations.", "known_errors": "These energies have no measured values to be checked against. Faces of nearly the same energy can have very different barriers, and the search can miss a lower one. Between HfO₂, Hf₀.₅Zr₀.₅O₂ and ZrO₂ on one electrode, beyond the usual shift between those films, 30% of the barriers differed by over 0.25 eV (14% of their mean), and the worst by 2.5 eV, which can reverse the change on switching. So such a difference may come from the face that was found, and not from the film or electrode.", "numerical_checks": "The relaxation took 4 DFT points, and left a largest force of 0.017 eV/Å. A single point with spin ended with no moment over 0.05 µB.", "the_film's_bulk": {"lattice": "stress-free", "atoms_in_its_cell": 12, "that_cell's_r²SCAN+rVV10_edges_A": [5.245, 5.035, 5.057], "angles_deg": [90.0, 90.0, 90.0], "gaps_eV": {"r²SCAN+rVV10": 4.59, "PBEsol": 4.03, "LDA": 3.97, "RPBE": 4.14, "TASK": 5.33, "HSE06": 5.75}, "the_polar_phase's_r²SCAN+rVV10_polarisation_across_the_film_uC_per_cm2": 31.9, "its_PBEsol_optical_permittivity": 5.31}, "the_electrodes": {"crystal": "fcc Ir", "face": "Ir(111)", "r²SCAN+rVV10_bulk_a_b_c_A": [3.847, 3.847, 3.847], "principal_strains_to_fit_the_film_percent": [1.8, -0.8], "atomic_planes": 5, "atoms_in_its_first_plane": {"Ir": 7}}, "energy_to_make_it_eV": {"r²SCAN+rVV10": 2.99, "PBEsol": 2.73, "LDA": 3.11, "RPBE": 2.42, "the_methods_agree_in_sign": "yes", "PBEsol_on_a_finer_k-mesh": 2.73}, "without_the_defect": {"outcome": "It stays polar, with 106% of the bulk's polarisation across its middle.", "r²SCAN+rVV10_barriers_at_the_bottom_and_top_eV": {"for_electrons": [2.14, 2.28], "for_holes": [2.43, 2.29]}, "r²SCAN+rVV10_upward_field_MV_per_cm": 1.0}, "r²SCAN+rVV10_surroundings": {"the_emptied_site": {"height_above_the_bottom_cation_plane_A": -1.01, "its_nearest_atoms_before_A": "Ir 1.98; Hf 2.06; Zr 2.06; O 2.44; O 2.60; O 2.65; O 2.72; O 2.88", "and_after_A": "Ir 1.66; Hf 2.07; Zr 2.12; O 2.21; O 2.54; O 2.56; O 2.79; O 2.97"}, "electrons_that_the_electrode's_own_atoms_gain_at_the_bottom_and_top_by_Bader": [0.93, 0.0], "cation_planes_from_the_bottom": {"height_A": [0.0, 2.95, 5.9, 8.85, 11.8, 14.73], "cations'_offset_above_their_layer's_anions_A": [0.1, 0.17, 0.18, 0.18, 0.18, 0.24], "that_offset_in_the_bulk_A": [0.17, 0.17, 0.17, 0.17, 0.17, 0.17], "states_at_the_Fermi_level_per_eV_and_cation": [0.072, 0.0043, 0.00023, 0.00022, 0.0041, 0.068], "cations'_mean_Bader_charge_e": [2.55, 2.67, 2.67, 2.67, 2.67, 2.55], "that_offset_without_the_defect_A": [0.13, 0.18, 0.18, 0.18, 0.17, 0.24], "the_defect's_shift_of_the_bands_against_the_Fermi_level_eV": [-0.03, -0.13, -0.08, -0.05, -0.03, -0.01]}}, "r²SCAN+rVV10_structure": {"formula": "O47Hf12Zr12Ir35", "cell_A": [[-3.486, 6.227, 0.0], [-7.27, 0.0, 0.0], [-3.016, -1.603, 29.07]], "only_these_atoms_are_printed": "those within 4.5 Å of the defect", "the_emptied_site_x_y_z_A": [-7.89, 4.48, -1.01], "atoms_x_y_z_A": "Ir -9.50 4.86 -4.97; Ir -6.89 5.75 -4.94; Ir -7.50 3.08 -4.94; Ir -6.45 0.15 -2.85; Ir -5.91 2.80 -2.81; Ir -3.91 1.02 -2.80; Ir -1.24 1.90 -2.76; Ir -3.31 3.72 -2.73; Ir -5.39 5.44 -2.69; Ir -7.97 4.58 -2.66; O -1.12 1.56 -0.74; O -3.36 4.12 -0.64; O -5.54 5.31 -0.43; O -5.69 1.21 -0.23; Hf -3.50 6.16 -0.15; Zr -3.86 0.08 -0.09; Zr -5.21 3.16 0.03; Hf -8.98 3.20 0.21; O -3.42 1.98 0.60; O -8.89 5.25 0.80; O -7.04 3.15 0.98; O -6.80 6.22 2.14; O -1.89 3.21 2.32; Zr -8.65 5.27 2.98"}, "run_times": ["r²SCAN+rVV10 relaxation of the film's bulk crystal in VASP (12 atoms): 830 s on 32 vCPUs (AMD EPYC).", "r²SCAN+rVV10, PBEsol, LDA, RPBE, TASK band edges of the film's bulk crystal in VASP (12 atoms): 117 s on 32 vCPUs (AMD EPYC).", "HSE06 band edges of the film's bulk crystal in VASP (12 atoms): 3,415 s on 32 vCPUs (AMD EPYC).", "r²SCAN+rVV10 Berry phases and PBEsol optical permittivity of the film's bulk crystal in VASP (12 atoms): 938 s on 32 vCPUs (AMD EPYC).", "r²SCAN+rVV10 relaxation of an electrode's bulk crystal in VASP (4 atoms): 359 s on 16 vCPUs (AMD EPYC).", "r²SCAN+rVV10 relaxation and single points of a molecule in VASP (2 atoms): 313 s on 16 vCPUs (AMD EPYC).", "search for an interface's structure with the learned potential PET-MAD, 2 runs (71 atoms): 267 to 488 s each on 32 vCPUs (AMD EPYC, Intel Xeon).", "first relaxation of a capacitor with the learned potential PET-MAD, 5 runs (83 to 107 atoms): 11 to 18 s each on 8 vCPUs (AMD EPYC, Intel Xeon).", "r²SCAN+rVV10 relaxation of a capacitor in VASP, with steps from PET-MAD, 9 runs (83 to 107 atoms): 1,301 to 2,994 s each on 32 vCPUs (AMD EPYC, Intel Xeon).", "search for a defect's site with the learned potential PET-MAD, 2 runs (107 atoms): 88 to 113 s each on 32 vCPUs (AMD EPYC, Intel Xeon).", "r²SCAN+rVV10 single point of a capacitor in VASP, with Bader charges by critic2, 2 runs (106 to 107 atoms): 855 to 960 s each on 32 vCPUs (AMD EPYC).", "PBEsol, LDA, RPBE single points of a capacitor in VASP, 2 runs (106 to 107 atoms): 667 to 867 s each on 32 vCPUs (AMD EPYC).", "PBEsol single point of a capacitor in VASP, 2 runs (106 to 107 atoms): 659 to 824 s each on 32 vCPUs (AMD EPYC).", "r²SCAN+rVV10 single point of a capacitor with spin in VASP, 2 runs (106 to 107 atoms): 1,402 to 1,718 s each on 32 vCPUs (Intel Xeon).", "TASK single point of a capacitor in VASP (107 atoms): 919 s on 32 vCPUs (AMD EPYC).", "r²SCAN+rVV10 band edges and Berry phase of a crystal that repeats the film's middle in VASP (12 atoms): 64 s on 32 vCPUs (Intel Xeon)."]}